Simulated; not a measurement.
{"material": "I4/mmm TiH₂(101) on Pnma Ba₃GeO(010)", "family": "metals on semiconductors and insulators", "design": {"substrate": "Ba3GeO", "film": "TiH2", "fit": 1}, "method": "One abrupt interface between two stoichiometric slabs in vacuum, at 0 K, with the film strained to the substrate. Indices are on the axes of each space group's standard setting. Each crystal was relaxed beforehand in r²SCAN+rVV10 in VASP. The learned potential PET-MAD ranked its faces and endings, and with D3 chose the arrangement, and but for magnetic metals and some other magnets set the film's thinning and inner displacements and each slab's far face, which DFT holds as they are. r²SCAN+rVV10 in our DFT code (PAW, 480 eV, dipole correction) relaxed up to 6 Å on each side of the interface, and the same atoms of each slab alone, for up to three pairs of endings. The values are those of the pair with the highest work of separation less the cost of its two cuts, which is the potential's less what the bare slabs gain in DFT. Band edges are those of the unstrained bulk crystals in HSE06, plus any spin–orbit shift from r²SCAN in VASP, lined up by the atoms' potentials in each slab's middle, and followed to the interface along any field there.", "check_against_measurements": {"summary": "The barriers were compared with published measurements on 249 pairs, whatever face was measured and with a pair's two barriers related by its measured gap, and were 0.45 eV off for electrons and 0.53 for holes (root mean square), with the largest misses on wide gaps. Their differences between two substrates under one metal beat predicting none, though for electrons only narrowly without the gaps of over 5 eV, but those between two metals on one substrate didn't: they were 0.44 eV off against 0.38, though 70% of those measured at 0.2 eV or more had the right sign. The works were compared with those of 62 pairs, mostly from liquid drops on ceramics or glass and then raised by 28% (the median by which the solid metals' calculated surface energies exceed their liquids' measured surface tensions), and were 0.76 J/m² too high on average, most of all on nitrides, SiC and diamond, and their differences were worse than predicting none (1.04 against 0.54 J/m²). The dipole is unchecked. Where two metals' barriers were calculated to differ by 0.65 eV or more, the measured difference was typically a third of that, so a ranking of metals is the calculation's, and may not hold in real contacts. The 25 electron barriers that were calculated at 0.6 eV or less, with 1.5 eV or more for holes, were 0.5 eV too low on average. About a fifth of the library was added after this comparison: most of its magnets, ordered alloys and semimetals, every crystal of over 24 atoms, and those with Pr, Nd or a noble gas. Eleven electron barriers with those metals, seven of them Cr's, were then 0.77 eV off, or 0.43 without Cr on BN, which was 2.2 eV too low. Three more were stopped unfinished.", "properties": {"electron barrier": {"bar": "missed, with an error in a change of substrate of 0.63 eV, against a bar of 0.40 and 1.31 for predicting no change", "least_change_taken_as_resolved": "0.65 eV"}, "hole barrier": {"bar": "missed, with an error in a change of substrate of 0.80 eV, against a bar of 0.40 and 1.71 for predicting no change", "least_change_taken_as_resolved": "0.8 eV"}}, "failed": {"a barrier's change between two metals on one substrate": "an error of 0.44 eV, against a bar of 0.40 and 0.38 for predicting no change", "work of separation": "an error in a change of 1.04 J/m², against a bar of 0.45 and 0.54 for predicting no change"}}, "known_limit": "Against measurements of liquid metals on crystals with a gap, this method's works of separation did worse than predicting no change. They are those of ideal, clean faces, and can be many times the measured ones, above all on diamond, SiC and nitrides.", "warnings": ["Nothing tests how far the two crystals would react in time, or whether this interface could be grown. Other faces, endings or oxygen contents can give very different values."], "caution": "Some of these results are doubtful; see the notes after them.", "substrate": {"formula": "Ba3GeO", "space_group": "Pnma", "lattice_lengths_A": [7.586, 10.701, 7.507], "face": "(010)", "cells_in_the_ending": 1, "outer_planes_before_relaxing": "O, Ba₂ at 0.4 Å, Ba₂Ge₂ at 2.7 Å (the cut goes through a plane of O₂, and leaves it partly filled, with O)", "on_the_relaxed_bare_face": "each element's outermost atom lies at a depth of 0.0 Å for O, 0.1 Å for Ba and 2.3 Å for Ge", "hse06_gap_eV": 0.58, "r2scan_rvv10_gap_without_spin_orbit_coupling_eV": 0.47, "spin_orbit_coupling_included": true, "bare_ionisation_energy_eV": 1.95, "bare_electron_affinity_eV": 1.37}, "film": {"formula": "TiH2", "space_group": "I4/mmm", "lattice_lengths_A": [3.194, 3.194, 4.168], "face": "(101)", "cells_in_the_ending": 1, "outer_planes_before_relaxing": "H, Ti at 0.6 Å, H at 1.3 Å, H at 2.5 Å", "on_the_relaxed_bare_face": "each element's outermost atom lies at a depth of 0.0 Å for H and 0.9 Å for Ti", "note": "The lattice lengths are the unstrained crystal's, and the bare levels the strained film's.", "bare_work_function_eV": 4.38}, "fit": "15 cells of TiH₂(101) on 2 of Ba₃GeO(010), with [3-5-3] along [101], in 113.9 Å² and 280 atoms; the film is strained by −4.7% and −5.0% in the plane and +4.8% along its normal", "values": {"electron_barrier_eV": 0.56, "hole_barrier_eV": 0.02, "work_of_separation_J_per_m2": 0.85, "shortest_distance_across_A": 1.84, "interface_dipole_eV": 2.45}, "standard_errors": {"electron_barrier_eV": 0.2, "hole_barrier_eV": 0.2, "interface_dipole_eV": 0.2}, "definitions": {"electron_barrier_eV": "The substrate's conduction edge less the Fermi level.", "hole_barrier_eV": "The Fermi level less the substrate's valence edge.", "work_of_separation_J_per_m2": "The energy to part the interface into two relaxed slabs, with the film still strained.", "shortest_distance_across_A": "The shortest distance between an atom of the substrate and one of the film.", "interface_dipole_eV": "How far joining raises the film's levels against the substrate's, from where a common vacuum level puts them.", "standard_errors": "Rough allowances for tied endings, a field in a slab, charge in r²SCAN's bands or a semimetal's gap on the k-mesh. They aren't statistical, and leave out the method's own error."}, "search": ["the learned potential PET-MAD, with D3's dispersion, relaxed 32 placings, and has a work of separation of 0.81 J/m² for this one", "Ba₃GeO ends, before relaxing and in one cell of its face, in O, Ba₂ at 0.4 Å, Ba₂Ge₂ at 2.7 Å (the cut goes through a plane of O₂, and leaves it partly filled, with O)", "TiH₂ ends, before relaxing and in one cell of its face, in H, Ti at 0.6 Å, H at 1.3 Å, H at 2.5 Å"], "other_endings": [], "bonding": "shortest distance across 1.84 Å (Ti–O, the film's atom first); contacts within 1.17 times their covalent radii and 0.7 Å of both atoms' shortest: Ti–O 1.8 per nm² at 1.84–1.85 Å, H–Ba 6.1 per nm² at 2.52–2.83 Å, Ti–Ba 0.9 per nm² at 3.28 Å", "structure": {"cell_A": [[7.507, 7.586, 0.0], [-7.507, 7.586, 0.0], [0.0, 0.0, 51.2]], "symbols": "O Ba Ba Ba Ba Ge Ge Ba Ba O O Ba Ba Ba Ba Ge Ge Ba Ba O O Ba Ba Ba Ba Ge Ge Ba Ba O O Ba Ba Ba Ba Ge Ge Ba Ba O O Ba Ba Ba Ba Ge Ge Ba Ba O O Ba Ba Ba Ba Ge Ge Ba Ba O O Ba Ba Ba Ba Ge Ge Ba Ba O O Ba Ba Ba Ba Ge Ge Ba Ba O O Ba Ba Ba Ba Ge Ge Ba Ba O O Ba Ba Ba Ba Ge Ge Ba Ba O H Ti H H Ti H H Ti H H Ti H H Ti H H Ti H H Ti H H Ti H H Ti H H Ti H H Ti H H Ti H H Ti H H Ti H H Ti H H Ti H H Ti H H Ti H H Ti H H Ti H H Ti H H Ti H H Ti H H Ti H H Ti H H Ti H H Ti H H Ti H H Ti H H Ti H H Ti H H Ti H H Ti H H Ti H H Ti H H Ti H H Ti H H Ti H H Ti H H Ti H H Ti H H Ti H H Ti H H Ti H H Ti H H Ti H H Ti H H Ti H H Ti H H Ti H H Ti H H Ti H H Ti H H Ti H H Ti H H Ti H H Ti H H Ti H H Ti H H Ti H", "substrate_atoms": 100, "positions_from_the_learned_potential_A": [[-3.36, 11.27, 6.74], [-1.81, 12.97, 6.91], [-2.31, 9.26, 6.8], [-6.84, 7.73, 9.06], [2.91, 3.92, 8.88], [-0.3, 11.01, 9.04], [3.86, 7.31, 9.13], [-2.17, 9.23, 11.29], [-1.66, 12.98, 11.26], [-7.45, 7.57, 11.62], [3.68, 3.78, 11.71], [2.14, 5.96, 12.11], [1.61, 2.16, 12.11], [6.97, 7.48, 14.38], [-3.21, 11.27, 14.38], [0.07, 4.03, 14.38], [-3.82, 7.82, 14.38], [1.61, 2.16, 16.65], [2.14, 5.96, 16.65], [3.75, 3.79, 17.06], [0.0, 0.0, 17.06], [-1.61, 13.01, 17.46], [-2.14, 9.22, 17.46], [-6.97, 7.69, 19.73], [3.21, 3.9, 19.73], [-0.07, 11.14, 19.73], [3.82, 7.35, 19.73], [-2.14, 9.22, 22.01], [-1.61, 13.01, 22.01], [0.0, 0.0, 22.41], [3.75, 3.79, 22.41], [2.14, 5.96, 22.81], [1.61, 2.16, 22.81], [6.97, 7.48, 25.08], [-3.21, 11.27, 25.08], [0.07, 4.03, 25.08], [-3.82, 7.82, 25.08], [1.61, 2.16, 27.36], [2.14, 5.96, 27.36], [3.69, 3.77, 27.71], [-7.5, 7.59, 27.85], [-1.7, 12.99, 28.19], [-2.16, 9.29, 28.11], [-6.97, 7.72, 30.42], [2.85, 3.74, 30.81], [-0.19, 11.05, 30.35], [3.9, 7.18, 30.37], [-1.99, 9.04, 32.47], [-1.81, 12.87, 32.6], [-3.52, 10.9, 33.11], [-3.36, 3.68, 6.74], [-1.81, 5.38, 6.91], [5.2, 9.26, 6.8], [0.66, 7.73, 9.06], [2.91, 11.51, 8.88], [-0.3, 3.42, 9.04], [-3.65, 7.31, 9.13], [5.33, 9.23, 11.29], [-1.66, 5.4, 11.26], [0.06, 7.57, 11.62], [3.68, 11.37, 11.71], [-5.36, 5.96, 12.11], [1.61, 9.75, 12.11], [-0.54, 7.48, 14.38], [-3.21, 3.69, 14.38], [0.07, 11.61, 14.38], [3.68, 7.82, 14.38], [1.61, 9.75, 16.65], [-5.36, 5.96, 16.65], [3.75, 11.38, 17.06], [-0.0, 7.59, 17.06], [-1.61, 5.42, 17.46], [5.36, 9.22, 17.46], [0.54, 7.69, 19.73], [3.21, 11.48, 19.73], [-0.07, 3.56, 19.73], [-3.68, 7.35, 19.73], [5.36, 9.22, 22.01], [-1.61, 5.42, 22.01], [-0.0, 7.59, 22.41], [3.75, 11.38, 22.41], [-5.36, 5.96, 22.81], [1.61, 9.75, 22.81], [-0.54, 7.48, 25.08], [-3.21, 3.69, 25.08], [0.07, 11.61, 25.08], [3.68, 7.82, 25.08], [1.61, 9.75, 27.36], [-5.36, 5.96, 27.36], [3.72, 11.41, 27.71], [0.09, 7.59, 27.84], [-1.7, 5.44, 28.19], [5.27, 9.24, 28.18], [0.79, 7.81, 30.34], [2.91, 11.88, 30.83], [-0.32, 3.4, 30.34], [-3.73, 7.43, 30.23], [4.92, 9.34, 32.64], [-1.25, 5.35, 32.62], [-3.48, 4.29, 33.12], [5.62, 9.19, 44.46], [3.93, 9.19, 43.61], [-0.28, 1.6, 42.93], [3.87, 9.19, 41.76], [-0.35, 1.6, 41.0], [5.45, 9.19, 40.27], [-0.38, 1.59, 39.1], [5.41, 9.18, 38.4], [3.69, 9.18, 37.69], [5.36, 9.16, 36.49], [-1.34, 3.11, 35.82], [-0.59, 1.61, 34.86], [3.12, 7.67, 44.46], [1.43, 7.67, 43.61], [4.72, 7.67, 42.93], [1.37, 7.67, 41.76], [4.66, 7.67, 41.0], [2.95, 7.67, 40.27], [4.6, 7.67, 39.11], [2.88, 7.66, 38.39], [1.17, 7.67, 37.61], [2.8, 7.65, 36.49], [3.61, 9.17, 35.86], [4.45, 7.68, 34.92], [0.62, 6.16, 44.46], [-1.08, 6.15, 43.61], [2.22, 6.15, 42.93], [-1.13, 6.15, 41.76], [2.16, 6.16, 41.0], [0.44, 6.15, 40.27], [2.11, 6.13, 39.1], [0.4, 6.15, 38.38], [-1.31, 6.15, 37.65], [0.36, 6.14, 36.46], [1.12, 7.66, 35.74], [1.96, 6.17, 34.87], [-6.89, 7.67, 44.46], [6.43, 7.67, 43.61], [-5.29, 7.67, 42.93], [6.37, 7.67, 41.76], [-5.35, 7.67, 41.0], [-7.06, 7.67, 40.27], [-5.39, 7.66, 39.07], [-7.09, 7.66, 38.35], [6.2, 7.66, 37.63], [-7.12, 7.65, 36.4], [1.17, 1.59, 35.68], [-5.54, 7.65, 34.78], [5.62, 6.16, 44.46], [3.93, 6.15, 43.61], [-0.28, 13.74, 42.93], [3.87, 6.15, 41.76], [-0.35, 13.74, 41.0], [5.45, 6.15, 40.27], [-0.39, 13.74, 39.1], [5.4, 6.16, 38.39], [3.69, 6.15, 37.64], [5.36, 6.16, 36.49], [6.17, 7.66, 35.76], [-0.56, 13.68, 34.92], [3.12, 4.64, 44.46], [1.43, 4.64, 43.61], [-2.78, 12.22, 42.93], [1.37, 4.64, 41.76], [-2.85, 12.22, 41.0], [2.95, 4.64, 40.27], [-2.91, 12.22, 39.1], [2.9, 4.61, 38.32], [1.19, 4.63, 37.59], [2.94, 4.49, 36.29], [3.64, 6.15, 35.8], [4.62, 4.86, 34.88], [0.62, 3.12, 44.46], [-1.08, 3.12, 43.61], [2.22, 3.12, 42.93], [-1.13, 3.12, 41.76], [2.16, 3.12, 41.0], [0.44, 3.12, 40.27], [2.11, 3.1, 39.09], [0.41, 3.11, 38.36], [-1.3, 3.11, 37.66], [0.4, 3.11, 36.45], [1.18, 4.63, 35.73], [1.79, 3.14, 34.71], [-4.39, 6.16, 44.46], [-6.08, 6.15, 43.61], [-2.78, 6.15, 42.93], [1.37, 13.74, 41.76], [-2.85, 6.16, 41.0], [-4.56, 6.15, 40.27], [-2.92, 6.15, 39.09], [-4.6, 6.14, 38.29], [1.2, 13.73, 37.55], [-4.55, 5.98, 36.22], [-3.88, 7.65, 35.71], [-2.91, 6.32, 34.71], [0.62, 12.22, 44.46], [-1.08, 12.22, 43.61], [2.22, 12.22, 42.93], [-1.13, 12.22, 41.76], [2.16, 12.22, 41.0], [0.44, 12.22, 40.27], [2.12, 12.24, 39.09], [0.42, 12.23, 38.37], [-1.3, 12.22, 37.68], [0.4, 12.21, 36.45], [1.19, 13.71, 35.69], [1.8, 12.19, 34.68], [-1.88, 10.71, 44.46], [-3.58, 10.7, 43.61], [-0.28, 10.7, 42.93], [-3.64, 10.71, 41.76], [-0.35, 10.71, 41.0], [-2.06, 10.71, 40.27], [-0.4, 10.71, 39.09], [-2.13, 10.7, 38.35], [-3.81, 10.7, 37.61], [-2.34, 10.71, 36.33], [-1.34, 12.2, 35.86], [-0.57, 10.71, 34.87], [-4.39, 9.19, 44.46], [1.43, 1.6, 43.61], [-2.78, 9.19, 42.93], [1.37, 1.6, 41.76], [-2.85, 9.19, 41.0], [-4.56, 9.19, 40.27], [-2.92, 9.18, 39.09], [-4.61, 9.19, 38.3], [1.2, 1.6, 37.55], [-4.57, 9.32, 36.23], [-3.8, 10.78, 34.94], [-2.95, 9.04, 34.84], [3.12, 10.71, 44.46], [1.43, 10.7, 43.61], [-2.78, 3.12, 42.93], [1.37, 10.71, 41.76], [-2.85, 3.12, 41.0], [2.95, 10.71, 40.27], [-2.91, 3.12, 39.1], [2.9, 10.73, 38.34], [1.2, 10.71, 37.58], [2.93, 10.85, 36.29], [-3.78, 4.54, 34.92], [4.59, 10.43, 34.93], [0.62, 9.19, 44.46], [-1.08, 9.19, 43.61], [2.22, 9.19, 42.93], [-1.13, 9.19, 41.76], [2.16, 9.19, 41.0], [0.44, 9.19, 40.27], [2.11, 9.2, 39.1], [0.4, 9.2, 38.37], [-1.31, 9.19, 37.65], [0.37, 9.2, 36.45], [1.18, 10.7, 35.71], [2.0, 9.16, 34.86], [-1.88, 7.67, 44.46], [-3.58, 7.67, 43.61], [-0.28, 7.67, 42.93], [-3.64, 7.67, 41.76], [-0.35, 7.67, 41.0], [-2.06, 7.67, 40.27], [-0.4, 7.67, 39.1], [-2.12, 7.67, 38.37], [-3.82, 7.67, 37.56], [-2.17, 7.68, 36.47], [-1.36, 9.21, 35.81], [-0.6, 7.68, 34.87], [-1.88, 4.64, 44.46], [-3.58, 4.64, 43.61], [-0.28, 4.64, 42.93], [-3.64, 4.64, 41.76], [-0.35, 4.64, 41.0], [-2.06, 4.64, 40.27], [-0.4, 4.62, 39.09], [-2.13, 4.63, 38.34], [-3.81, 4.63, 37.61], [-2.33, 4.61, 36.31], [-1.39, 6.14, 35.8], [-0.54, 4.63, 35.0]], "relaxed_positions_A": [[-3.36, 11.27, 6.74], [-1.81, 12.97, 6.91], [-2.31, 9.26, 6.8], [-6.84, 7.73, 9.06], [2.91, 3.92, 8.88], [-0.3, 11.01, 9.04], [3.86, 7.31, 9.13], [-2.17, 9.23, 11.29], [-1.66, 12.98, 11.26], [-7.45, 7.57, 11.62], [3.68, 3.78, 11.71], [2.14, 5.96, 12.11], [1.61, 2.16, 12.11], [6.97, 7.48, 14.38], [-3.21, 11.27, 14.38], [0.07, 4.03, 14.38], [-3.82, 7.82, 14.38], [1.61, 2.16, 16.65], [2.14, 5.96, 16.65], [3.75, 3.79, 17.06], [0.0, 0.0, 17.06], [-1.61, 13.01, 17.46], [-2.14, 9.22, 17.46], [-6.97, 7.69, 19.73], [3.21, 3.9, 19.73], [-0.07, 11.14, 19.73], [3.82, 7.35, 19.73], [-2.14, 9.22, 22.01], [-1.61, 13.01, 22.01], [0.0, 0.0, 22.41], [3.75, 3.79, 22.41], [2.14, 5.96, 22.81], [1.61, 2.16, 22.81], [6.97, 7.48, 25.08], [-3.21, 11.27, 25.08], [0.07, 4.03, 25.08], [-3.82, 7.82, 25.08], [1.61, 2.16, 27.36], [2.14, 5.96, 27.36], [3.68, 3.78, 27.72], [-7.48, 7.6, 27.86], [-1.69, 13.04, 28.18], [-2.14, 9.32, 28.12], [-6.91, 7.77, 30.47], [2.84, 3.78, 30.78], [-0.21, 11.07, 30.32], [3.95, 7.19, 30.37], [-2.02, 9.08, 32.48], [-1.8, 12.87, 32.58], [-3.55, 10.92, 33.14], [-3.36, 3.68, 6.74], [-1.81, 5.38, 6.91], [5.2, 9.26, 6.8], [0.66, 7.73, 9.06], [2.91, 11.51, 8.88], [-0.3, 3.42, 9.04], [-3.65, 7.31, 9.13], [5.33, 9.23, 11.29], [-1.66, 5.4, 11.26], [0.06, 7.57, 11.62], [3.68, 11.37, 11.71], [-5.36, 5.96, 12.11], [1.61, 9.75, 12.11], [-0.54, 7.48, 14.38], [-3.21, 3.69, 14.38], [0.07, 11.61, 14.38], [3.68, 7.82, 14.38], [1.61, 9.75, 16.65], [-5.36, 5.96, 16.65], [3.75, 11.38, 17.06], [0.0, 7.59, 17.06], [-1.61, 5.42, 17.46], [5.36, 9.22, 17.46], [0.54, 7.69, 19.73], [3.21, 11.48, 19.73], [-0.07, 3.56, 19.73], [-3.68, 7.35, 19.73], [5.36, 9.22, 22.01], [-1.61, 5.42, 22.01], [0.0, 7.59, 22.41], [3.75, 11.38, 22.41], [-5.36, 5.96, 22.81], [1.61, 9.75, 22.81], [-0.54, 7.48, 25.08], [-3.21, 3.69, 25.08], [0.07, 11.61, 25.08], [3.68, 7.82, 25.08], [1.61, 9.75, 27.36], [-5.36, 5.96, 27.36], [3.7, 11.42, 27.72], [0.1, 7.6, 27.85], [-1.69, 5.48, 28.18], [5.3, 9.27, 28.19], [0.83, 7.8, 30.39], [2.9, 11.86, 30.79], [-0.33, 3.43, 30.34], [-3.68, 7.42, 30.22], [4.95, 9.38, 32.62], [-1.35, 5.46, 32.53], [-3.49, 4.26, 33.13], [5.58, 9.18, 44.52], [3.89, 9.18, 43.67], [-0.32, 1.59, 42.99], [3.83, 9.18, 41.82], [-0.39, 1.59, 41.06], [5.41, 9.18, 40.33], [-0.4, 1.58, 39.13], [5.39, 9.18, 38.42], [3.67, 9.18, 37.68], [5.37, 9.16, 36.5], [-1.31, 3.11, 35.82], [-0.59, 1.6, 34.81], [3.08, 7.66, 44.52], [1.38, 7.66, 43.67], [4.68, 7.66, 42.99], [1.33, 7.66, 41.82], [4.62, 7.66, 41.06], [2.9, 7.66, 40.33], [4.57, 7.66, 39.14], [2.86, 7.66, 38.41], [1.17, 7.66, 37.6], [2.82, 7.64, 36.47], [3.62, 9.15, 35.84], [4.48, 7.68, 34.84], [0.58, 6.14, 44.52], [-1.12, 6.14, 43.67], [2.18, 6.14, 42.99], [-1.18, 6.14, 41.82], [2.11, 6.14, 41.06], [0.4, 6.14, 40.33], [2.08, 6.13, 39.13], [0.38, 6.14, 38.39], [-1.34, 6.14, 37.62], [0.36, 6.15, 36.43], [1.15, 7.66, 35.67], [1.99, 6.15, 34.77], [-6.93, 7.66, 44.52], [6.39, 7.66, 43.67], [-5.33, 7.66, 42.99], [6.33, 7.66, 41.82], [-5.39, 7.66, 41.06], [-7.11, 7.66, 40.33], [-5.41, 7.66, 39.11], [-7.11, 7.66, 38.37], [6.19, 7.66, 37.65], [-7.11, 7.65, 36.4], [1.18, 1.57, 35.64], [-5.52, 7.65, 34.71], [5.58, 6.14, 44.52], [3.89, 6.14, 43.67], [-0.32, 13.73, 42.99], [3.83, 6.14, 41.82], [-0.39, 13.73, 41.06], [5.41, 6.14, 40.33], [-0.41, 13.73, 39.13], [5.38, 6.14, 38.41], [3.67, 6.14, 37.64], [5.36, 6.15, 36.49], [6.18, 7.66, 35.76], [-0.55, 13.71, 34.86], [3.08, 4.63, 44.52], [1.38, 4.62, 43.67], [-2.83, 12.21, 42.99], [1.33, 4.63, 41.82], [-2.89, 12.21, 41.06], [2.9, 4.63, 40.33], [-2.93, 12.21, 39.13], [2.88, 4.61, 38.36], [1.19, 4.62, 37.6], [2.95, 4.51, 36.3], [3.64, 6.16, 35.76], [4.63, 4.85, 34.86], [0.58, 3.11, 44.52], [-1.12, 3.11, 43.67], [2.18, 3.11, 42.99], [-1.18, 3.11, 41.82], [2.11, 3.11, 41.06], [0.4, 3.11, 40.33], [2.09, 3.1, 39.13], [0.4, 3.1, 38.38], [-1.32, 3.11, 37.67], [0.43, 3.1, 36.43], [1.19, 4.65, 35.7], [1.79, 3.13, 34.68], [-4.43, 6.14, 44.52], [-6.12, 6.14, 43.67], [-2.83, 6.14, 42.99], [1.33, 13.73, 41.82], [-2.89, 6.14, 41.06], [-4.6, 6.14, 40.33], [-2.93, 6.15, 39.13], [-4.62, 6.14, 38.34], [1.2, 13.72, 37.56], [-4.55, 5.98, 36.24], [-3.89, 7.65, 35.71], [-2.92, 6.3, 34.69], [0.58, 12.21, 44.52], [-1.12, 12.21, 43.67], [2.18, 12.21, 42.99], [-1.18, 12.21, 41.82], [2.11, 12.21, 41.06], [0.4, 12.21, 40.33], [2.09, 12.23, 39.13], [0.41, 12.22, 38.38], [-1.32, 12.21, 37.68], [0.44, 12.21, 36.43], [1.2, 13.73, 35.65], [1.81, 12.21, 34.64], [-1.93, 10.7, 44.52], [-3.62, 10.69, 43.67], [-0.32, 10.69, 42.99], [-3.68, 10.69, 41.82], [-0.39, 10.7, 41.06], [-2.1, 10.69, 40.33], [-0.42, 10.7, 39.12], [-2.14, 10.69, 38.38], [-3.82, 10.69, 37.68], [-2.31, 10.71, 36.34], [-1.3, 12.2, 35.83], [-0.57, 10.72, 34.8], [-4.43, 9.18, 44.52], [1.38, 1.59, 43.67], [-2.83, 9.18, 42.99], [1.33, 1.59, 41.82], [-2.89, 9.18, 41.06], [-4.6, 9.18, 40.33], [-2.93, 9.17, 39.13], [-4.62, 9.18, 38.34], [1.2, 1.6, 37.56], [-4.57, 9.32, 36.25], [-3.81, 10.78, 34.96], [-2.95, 9.05, 34.82], [3.08, 10.7, 44.52], [1.38, 10.69, 43.67], [-2.83, 3.11, 42.99], [1.33, 10.69, 41.82], [-2.89, 3.11, 41.06], [2.9, 10.69, 40.33], [-2.93, 3.11, 39.13], [2.88, 10.72, 38.37], [1.2, 10.71, 37.58], [2.94, 10.82, 36.3], [-3.78, 4.53, 34.93], [4.6, 10.44, 34.92], [0.58, 9.18, 44.52], [-1.12, 9.18, 43.67], [2.18, 9.18, 42.99], [-1.18, 9.18, 41.82], [2.11, 9.18, 41.06], [0.4, 9.18, 40.33], [2.08, 9.19, 39.13], [0.39, 9.18, 38.38], [-1.33, 9.18, 37.64], [0.39, 9.18, 36.42], [1.19, 10.68, 35.65], [2.04, 9.16, 34.78], [-1.93, 7.66, 44.52], [-3.62, 7.66, 43.67], [-0.32, 7.66, 42.99], [-3.68, 7.66, 41.82], [-0.39, 7.66, 41.06], [-2.1, 7.66, 40.33], [-0.42, 7.66, 39.12], [-2.13, 7.66, 38.38], [-3.83, 7.66, 37.58], [-2.16, 7.67, 36.43], [-1.32, 9.22, 35.77], [-0.58, 7.67, 34.77], [-1.93, 4.63, 44.52], [-3.62, 4.62, 43.67], [-0.32, 4.62, 42.99], [-3.68, 4.63, 41.82], [-0.39, 4.63, 41.06], [-2.1, 4.63, 40.33], [-0.42, 4.62, 39.12], [-2.14, 4.63, 38.38], [-3.83, 4.63, 37.68], [-2.31, 4.62, 36.33], [-1.35, 6.13, 35.75], [-0.53, 4.6, 34.89]], "largest_force_eV_per_A": 0.068}, "notes_on_the_results": {"warnings": ["Alone, the slab of Ba₃GeO has states deep in its gap, as a face that isn't fully reconstructed does. Its bare levels, the dipole and the work may therefore be far from a real surface's, and so may the line-up where the crystals hardly bond.", "The Fermi level has reached r²SCAN's own valence band, whose carriers hold it back, so the barriers are less sure. The edges are read just behind the relaxed atoms."]}, "run_times": ["structure search with the learned potential PET-MAD and D3 (280 atoms): 730 s on 16 vCPUs (AMD EPYC).", "r²SCAN+rVV10 potentials and edges of a bulk crystal in our DFT code (20 atoms): 20 s on 16 vCPUs (Intel Xeon).", "HSE06 band edges of a bulk crystal in our DFT code (20 atoms): 7 s on 60 vCPUs (AMD EPYC).", "r²SCAN+rVV10 relaxation of a slab in our DFT code, 2 runs (180 to 280 atoms): 88 to 1,631 s each on 16 vCPUs (AMD EPYC, Intel Xeon).", "r²SCAN+rVV10 single point of a slab in our DFT code (280 atoms): 639 s on 60 vCPUs (Intel Xeon).", "r²SCAN+rVV10 relaxation of a slab in our DFT code (100 atoms): 846 s on 16 vCPUs (AMD EPYC).", "r²SCAN+rVV10 single point of a slab in our DFT code (100 atoms): 897 s on 16 vCPUs (AMD EPYC).", "r²SCAN+rVV10 single point of a slab in our DFT code (180 atoms): 47 s on 16 vCPUs (AMD EPYC)."]}